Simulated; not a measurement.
{"formula": "Rb3GdP2S8", "space_group": "P2_1", "property": "Bader charges", "method": {"name": "r²SCAN+rVV10, with Bader's analysis of the density", "program": "our DFT code", "known_error": "In our tests on over 100 crystals, our DFT code's and VASP's mean charges of an element differed by 0.01 e in the median, and by about 0.3 e at most, in perchlorates, where our DFT code's match a calculation with all the electrons."}, "notes": ["Sites are numbered by element in the order of the structure's list, and are given only where an element's atoms differ by 0.05 e or more.", "A Bader charge is not an oxidation state: in a salt it's usually smaller, and in an alloy it also counts how the atoms share the space.", "Our own script averages the atoms' charges, and gives any maximum of the density on a bond between two like atoms of a non-metal or metalloid to those atoms.", "The remaining notes are on the crystal's structure and ground state.", "The gap in r²SCAN+rVV10 is typically 20 to 30% too narrow, by our tests.", "r²SCAN+rVV10 can choose the wrong magnetic order, or give one to a crystal that really has none."], "caution": "The crystal's structure or ground state is in some doubt; see the notes after the results.", "structure": {"cell": {"a": 9.548, "b": 6.747, "c": 11.397, "beta": 89.33}, "sites": [["Rb", "2a", 0.0985, -0.0019, 0.3459], ["Rb", "2a", 0.1323, 0.4952, 0.0888], ["Rb", "2a", 0.3453, 0.5, 0.5639], ["Gd", "2a", 0.3897, 0.979, 0.8503], ["P", "2a", 0.1337, 1.0014, 0.6836], ["P", "2a", 0.4069, 0.0185, 0.1589], ["S", "2a", 0.0556, 0.5062, 0.3915], ["S", "2a", 0.155, 0.7517, 0.7869], ["S", "2a", 0.1626, 0.2408, 0.7924], ["S", "2a", 0.2292, 0.9985, 0.0612], ["S", "2a", 0.3067, 0.9982, 0.5769], ["S", "2a", 0.3988, 0.259, 0.2674], ["S", "2a", 0.4323, 0.575, 0.9577], ["S", "2a", 0.4299, 0.7686, 0.2569]], "relaxed_in": "r²SCAN+rVV10", "starting_structure": "a guess, made by putting other elements into another crystal's structure, and relaxing or resizing it with learned potentials"}, "values": {"mean_charges_e": {"Rb": 0.84, "Gd": 1.95, "P": 1.64, "S": -0.97}, "charges_of_unlike_sites_e": {"S1": -1.02, "S2": -0.96, "S3": -0.96, "S4": -0.95, "S5": -0.98, "S6": -0.95, "S7": -0.96, "S8": -0.95}, "mean_basin_volumes_Å3": {"Rb": 27.6, "Gd": 16.7, "P": 9.8, "S": 31.0}}, "ground_state": {"method": "r²SCAN+rVV10", "program": "our DFT code", "energy_above_hull_meV_per_atom": 0, "magnetic_order": "ferromagnetic", "kind_of_order_is_decided_in_this_method": false}, "notes_on_the_results": {"notes": ["The remaining notes are on the crystal's structure and ground state.", "The magnetic order is undecided, since the lowest states are too close to rank with confidence.", "The gap depends on the order: in r²SCAN+rVV10 and on the same k-points, another state, with opposed spins and no net moment, has a gap that is 0.08 eV wider."]}, "run_times": {"this_property": ["Our DFT code, r²SCAN+rVV10 single point with Bader charges (28 atoms, 60 k-points, spin-polarised): 3.9 min on 16 vCPUs (Intel Xeon)."]}}